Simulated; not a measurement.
{"formula": "BaRuZn3", "space_group": "Imma", "property": "plasma frequency and Fermi velocity", "method": {"name": "r²SCAN", "program": "The DFT code and BoltzTraP2 26.3.1", "known_error": "In our tests on 28 metals, its plasma frequencies missed the measured ones by 13% in the median and were mostly too high, most of all in the magnets Fe and FeSn, at 1.7 and 2.6 times the measured."}, "notes": ["BoltzTraP2 interpolated the bands from 2744 irreducible k-points. The sums over the Fermi surface are at 300 K, without spin–orbit coupling. The plasma frequency is Drude's, unscreened. All electrons are taken to have one mean free path λ, which isn't calculated. Correlations that make electrons heavier are left out."], "structure": {"cell": {"a": 6.67, "b": 9.507, "c": 7.004}, "sites": [["Ba", "4e", 0, 0.25, 0.4089], ["Ru", "4a", 0, 0, 0], ["Zn", "4e", 0, 0.25, 0.9135], ["Zn", "8g", 0.25, 0.5482, 0.25]], "relaxed_in": "r²SCAN", "starting_structure": "a guess, made by putting other elements into another crystal's structure, and relaxing or resizing it with learned potentials"}, "values": {"plasma_frequency_eV": 2.85, "rms_fermi_velocity_1e5_m_per_s": 4.58, "resistivity_times_mean_free_path_1e-16_ohm_m2": 29.6, "lowest_plasma_frequency_eV": 2.55, "highest_plasma_frequency_eV": 3.08, "resistivity_times_mean_free_path_along_best_axis_1e-16_ohm_m2": 25.0, "resistivity_times_mean_free_path_along_worst_axis_1e-16_ohm_m2": 36.2}, "ground_state": {"method": "r²SCAN", "program": "dft", "energy_above_hull_meV_per_atom": 5, "magnetic_order": "none"}, "notes_on_the_results": {"notes": ["The plasma frequency is 3.08 eV along b, 2.88 along a and 2.55 along c, with a root mean square of 2.85. On their own k-mesh, these sums have 0.33 states per eV and atom at the Fermi level.", "The resistivity times λ is 25.0 × 10⁻¹⁶ Ω m² along b, 29.6 along a and 36.2 along c, with a harmonic mean of 29.6."]}, "run_times": {"this_property": ["r²SCAN single point with band energies (10 atoms, 192 k-points, bands at 64 k-points): 22 s on 4 vCPUs (AMD EPYC).", "r²SCAN single point with band energies, 9 runs (10 atoms, 192 k-points): from 14 s (bands at 171 k-points) to 40 s (bands at 1,372 k-points) on 16 vCPUs (AMD EPYC), summing to 4.0 min.", "BoltzTraP2, band interpolation and Boltzmann transport, 5 runs (10 atoms, 4 bands): from 3 s (64 irreducible k-points) to 45 s (2,744 irreducible k-points) on 4 vCPUs (AMD EPYC), summing to 64 s.", "Together these used 69 vCPU-minutes."]}}